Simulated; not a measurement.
{"formula": "MgAlF5", "space_group": "P2_12_12_1", "property": "Bader charges", "method": {"name": "r²SCAN, with Bader's analysis of the density", "program": "our DFT code", "known_error": "In our tests on over 100 crystals, our DFT code's and VASP's mean charges of an element differed by 0.01 e in the median, and by about 0.3 e at most, in perchlorates, where our DFT code's match a calculation with all the electrons."}, "notes": ["A Bader charge is not an oxidation state: in a salt it's usually smaller, and in an alloy it also counts how the atoms share the space.", "Our own script averages the atoms' charges, and gives any maximum of the density on a bond between two like atoms of a non-metal or metalloid to those atoms.", "The remaining notes are on the crystal's structure and ground state.", "The gap of a halide in r²SCAN is typically 25 to 35% too narrow, by our tests."], "caution": "The crystal's structure or ground state is in some doubt; see the notes after the results.", "structure": {"cell": {"a": 4.617, "b": 5.283, "c": 12.122}, "sites": [["Mg", "4a", 0.2298, 0.1564, 0.3848], ["Al", "4a", 0.2309, 0.8492, 0.6048], ["F", "4a", 0.0483, 0.8337, 0.4562], ["F", "4a", 0.0683, 0.5601, 0.6349], ["F", "4a", 0.0714, 0.5328, 0.8612], ["F", "4a", 0.1011, 0.1205, 0.2338], ["F", "4a", 0.102, 0.8644, 0.0487]], "relaxed_in": "r²SCAN", "starting_structure": "a guess, made by putting other elements into another crystal's structure, and relaxing or resizing it with learned potentials"}, "values": {"mean_charges_e": {"Mg": 1.81, "Al": 2.64, "F": -0.89}, "mean_basin_volumes_Å3": {"Mg": 4.6, "Al": 3.1, "F": 13.2}}, "ground_state": {"method": "r²SCAN", "program": "our DFT code", "energy_above_hull_meV_per_atom": 53, "magnetic_order": "none"}, "notes_on_the_results": {"notes": ["The remaining notes are on the crystal's structure and ground state.", "Another structure of this formula, one built by analogy in space group C2/c, lies 16 meV per atom below the crystal."]}, "run_times": {"this_property": ["Our DFT code, r²SCAN single point with Bader charges (28 atoms, 144 k-points): 14 s on 16 vCPUs (AMD EPYC)."]}}